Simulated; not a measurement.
{"material": "P4₂/n Zr₃Ge(110) on I4₁/a CaZnF₄(001)", "family": "metals on semiconductors and insulators", "design": {"substrate": "CaZnF4", "film": "Zr3Ge", "fit": 1}, "method": "One abrupt interface between two stoichiometric slabs in vacuum, at 0 K, with the film strained to the substrate. Indices are on the axes of each space group's standard setting. Each crystal was relaxed beforehand in r²SCAN+rVV10 in VASP. The learned potential PET-MAD ranked its faces and endings, and with D3 chose the arrangement, and but for magnetic metals and some other magnets set the film's thinning and inner displacements and each slab's far face, which DFT holds as they are. r²SCAN+rVV10 in our DFT code (PAW, 480 eV, dipole correction) relaxed up to 6 Å on each side of the interface, and the same atoms of each slab alone, for up to three pairs of endings. The values are those of the pair with the highest work of separation less the cost of its two cuts, which is the potential's less what the bare slabs gain in DFT. Band edges are those of the unstrained bulk crystals in HSE06, plus any spin–orbit shift from r²SCAN in VASP, lined up by the atoms' potentials in each slab's middle, and followed to the interface along any field there.", "check_against_measurements": {"summary": "The barriers were compared with published measurements on 249 pairs, whatever face was measured and with a pair's two barriers related by its measured gap, and were 0.45 eV off for electrons and 0.53 for holes (root mean square), with the largest misses on wide gaps. Their differences between two substrates under one metal beat predicting none, though for electrons only narrowly without the gaps of over 5 eV, but those between two metals on one substrate didn't: they were 0.44 eV off against 0.38, though 70% of those measured at 0.2 eV or more had the right sign. The works were compared with those of 62 pairs, mostly from liquid drops on ceramics or glass and then raised by 28% (the median by which the solid metals' calculated surface energies exceed their liquids' measured surface tensions), and were 0.76 J/m² too high on average, most of all on nitrides, SiC and diamond, and their differences were worse than predicting none (1.04 against 0.54 J/m²). The dipole is unchecked. Where two metals' barriers were calculated to differ by 0.65 eV or more, the measured difference was typically a third of that, so a ranking of metals is the calculation's, and may not hold in real contacts. The 25 electron barriers that were calculated at 0.6 eV or less, with 1.5 eV or more for holes, were 0.5 eV too low on average. About a fifth of the library was added after this comparison: most of its magnets, ordered alloys and semimetals, every crystal of over 24 atoms, and those with Pr, Nd or a noble gas. Eleven electron barriers with those metals, seven of them Cr's, were then 0.77 eV off, or 0.43 without Cr on BN, which was 2.2 eV too low. Three more were stopped unfinished.", "properties": {"electron barrier": {"bar": "missed, with an error in a change of substrate of 0.63 eV, against a bar of 0.40 and 1.31 for predicting no change", "least_change_taken_as_resolved": "0.65 eV"}, "hole barrier": {"bar": "missed, with an error in a change of substrate of 0.80 eV, against a bar of 0.40 and 1.71 for predicting no change", "least_change_taken_as_resolved": "0.8 eV"}}, "failed": {"a barrier's change between two metals on one substrate": "an error of 0.44 eV, against a bar of 0.40 and 0.38 for predicting no change", "work of separation": "an error in a change of 1.04 J/m², against a bar of 0.45 and 0.54 for predicting no change"}}, "known_limit": "Against measurements of liquid metals on crystals with a gap, this method's works of separation did worse than predicting no change. They are those of ideal, clean faces, and can be many times the measured ones, above all on diamond, SiC and nitrides. Our DFT code often warns that a k-mesh, which is shifted off Γ, lacks the crystal's symmetry. For 107 bulk crystals with that warning, the HSE06 gaps were within 0.1 eV of VASP's. Its effect on the slabs is untested.", "warnings": ["Only those faces of Zr₃Ge that have small cells were tried, so it may have one of lower energy.", "Nothing tests how far the two crystals would react in time, or whether this interface could be grown. Other faces, endings or oxygen contents can give very different values."], "caution": "Some of these results are doubtful; see the notes after them.", "substrate": {"formula": "CaZnF4", "space_group": "I4_1/a", "lattice_lengths_A": [5.239, 5.239, 10.921], "face": "(001)", "cells_in_the_ending": 1, "outer_planes_before_relaxing": "F₂, CaZn at 1.0 Å, F₂ at 2.0 Å, F₂ at 2.7 Å", "on_the_relaxed_bare_face": "each element's outermost atom lies at a depth of 0.0 Å for F, 0.8 Å for Zn and 1.0 Å for Ca", "hse06_gap_eV": 7.82, "r2scan_rvv10_gap_without_spin_orbit_coupling_eV": 6.02, "spin_orbit_coupling_included": true, "bare_ionisation_energy_eV": 10.4, "bare_electron_affinity_eV": 2.58}, "film": {"formula": "Zr3Ge", "space_group": "P4_2/n", "lattice_lengths_A": [11.079, 11.079, 5.46], "face": "(110)", "cells_in_the_ending": 1, "outer_planes_before_relaxing": "Zr₄, Zr₄ at 0.5 Å, Zr₂ at 1.8 Å, Ge₂ at 2.3 Å", "on_the_relaxed_bare_face": "each element's outermost atom lies at a depth of 0.0 Å for Zr and 2.3 Å for Ge", "note": "The lattice lengths are the unstrained crystal's, and the bare levels the strained film's.", "bare_work_function_eV": 3.75}, "fit": "1 cell of Zr₃Ge(110) on 3 of CaZnF₄(001), with [001] along [100], in 82.4 Å² and 190 atoms; the film is strained by +0.3% and −4.0% in the plane and +1.5% along its normal", "values": {"electron_barrier_eV": 1.24, "hole_barrier_eV": 6.59, "work_of_separation_J_per_m2": 2.19, "shortest_distance_across_A": 2.19, "interface_dipole_eV": -0.07}, "standard_errors": {}, "definitions": {"electron_barrier_eV": "The substrate's conduction edge less the Fermi level.", "hole_barrier_eV": "The Fermi level less the substrate's valence edge.", "work_of_separation_J_per_m2": "The energy to part the interface into two relaxed slabs, with the film still strained.", "shortest_distance_across_A": "The shortest distance between an atom of the substrate and one of the film.", "interface_dipole_eV": "How far joining raises the film's levels against the substrate's, from where a common vacuum level puts them."}, "search": ["the learned potential PET-MAD, with D3's dispersion, relaxed 30 placings of 3 pairs of endings, and has a work of separation of 2.38 J/m² for this one", "CaZnF₄ ends, before relaxing and in one cell of its face, in F₂, CaZn at 1.0 Å, F₂ at 2.0 Å, F₂ at 2.7 Å", "Zr₃Ge ends, before relaxing and in one cell of its face, in Zr₄, Zr₄ at 0.5 Å, Zr₂ at 1.8 Å, Ge₂ at 2.3 Å"], "other_endings": ["in the same DFT with Zr₃Ge ending in Zr₄, Zr₂Ge₂ at 0.5 Å, Ge₂ at 1.1 Å, Zr₂ at 1.6 Å, which ranks 0.69 J/m² behind: electron barrier 1.56 eV, hole barrier 6.26 eV, dipole −0.77 eV and work of separation 1.44 J/m², with a bare work function of 3.37 eV for Zr₃Ge and Zr–F nearest across (its joined cell's furthest atom, of Zn, moved 2.00 Å; less sure, for a rearranged joined cell and the start of a reaction or of mixing)", "in the same DFT with Zr₃Ge ending in Zr₂, Ge₂ at 0.5 Å, Zr₂Ge₂ at 1.2 Å, Zr₄ at 1.6 Å, which ranks 0.98 J/m² behind: electron barrier 1.42 eV, hole barrier 6.40 eV, dipole −0.42 eV and work of separation 1.21 J/m², with a bare work function of 3.59 eV for Zr₃Ge and Zr–F nearest across (its joined cell's furthest atom, of F, moved 3.52 Å; less sure, for a rearranged joined cell and the start of a reaction or of mixing)"], "bonding": "shortest distance across 2.19 Å (Zr–F, the film's atom first); contacts within 1.17 times their covalent radii and 0.7 Å of both atoms' shortest: Zr–F 17.0 per nm² at 2.19–2.41 Å, Zr–Zn 3.6 per nm² at 2.87–2.94 Å", "structure": {"cell_A": [[5.239, 0.0, 0.0], [0.0, 15.718, 0.0], [0.0, 0.0, 48.0]], "symbols": "F F Ca Zn F F F F Ca Zn F F F F Ca Zn F F F F Ca Zn F F F F Ca Zn F F F F Ca Zn F F F F Ca Zn F F F F Ca Zn F F F F Ca Zn F F F F Ca Zn F F F F Ca Zn F F F F Ca Zn F F F F Ca Zn F F F F Ca Zn F F F F Ca Zn F F F F Ca Zn F F F F Ca Zn F F F F Ca Zn F F F F Ca Zn F F F F Ca Zn F F F F Ca Zn F F Zr Zr Ge Ge Zr Zr Ge Ge Zr Zr Zr Zr Zr Zr Zr Zr Ge Ge Zr Zr Ge Ge Zr Zr Zr Zr Zr Zr Zr Zr Zr Zr Zr Zr Ge Ge Zr Zr Ge Ge Zr Zr Zr Zr Zr Zr Zr Zr Ge Ge Zr Zr Ge Ge Zr Zr Zr Zr Zr Zr Zr Zr Zr Zr", "substrate_atoms": 126, "positions_from_the_learned_potential_A": [[4.13, 3.94, 6.75], [1.11, 1.3, 6.75], [2.62, 2.62, 7.76], [5.24, 0.0, 7.56], [3.88, 0.94, 8.6], [1.35, 4.3, 8.6], [1.39, 1.71, 9.51], [3.85, 3.54, 9.51], [2.62, 0.0, 10.41], [5.24, 2.62, 10.47], [0.95, 4.0, 11.42], [4.29, 1.24, 11.42], [1.66, 1.27, 12.18], [3.57, 3.97, 12.18], [0.0, 0.0, 13.18], [2.62, 2.62, 13.18], [1.27, 3.57, 14.18], [3.97, 1.66, 14.18], [3.97, 4.28, 14.91], [1.27, 0.95, 14.91], [0.0, 2.62, 15.91], [2.62, 0.0, 15.91], [3.57, 1.35, 16.91], [1.66, 3.89, 16.91], [4.28, 3.89, 17.65], [0.95, 1.35, 17.65], [2.62, 2.62, 18.64], [0.0, 0.0, 18.64], [3.89, 0.95, 19.64], [1.35, 4.28, 19.64], [1.38, 1.67, 20.48], [3.85, 3.58, 20.45], [2.56, 0.0, 21.42], [5.2, 2.6, 21.33], [0.85, 4.0, 22.37], [4.32, 1.2, 22.39], [1.75, 1.2, 23.34], [3.45, 3.96, 23.24], [5.24, 15.58, 23.91], [2.65, 2.66, 24.56], [5.12, 3.8, 25.41], [5.07, 1.09, 25.89], [4.13, 9.18, 6.75], [1.11, 6.54, 6.75], [2.62, 7.86, 7.76], [5.24, 5.24, 7.56], [3.88, 6.18, 8.6], [1.35, 9.54, 8.6], [1.39, 6.95, 9.51], [3.85, 8.78, 9.51], [2.62, 5.24, 10.41], [5.24, 7.86, 10.47], [0.95, 9.24, 11.42], [4.29, 6.48, 11.42], [1.66, 6.51, 12.18], [3.57, 9.21, 12.18], [0.0, 5.24, 13.18], [2.62, 7.86, 13.18], [1.27, 8.81, 14.18], [3.97, 6.9, 14.18], [3.97, 9.52, 14.91], [1.27, 6.19, 14.91], [0.0, 7.86, 15.91], [2.62, 5.24, 15.91], [3.57, 6.59, 16.91], [1.66, 9.13, 16.91], [4.28, 9.13, 17.65], [0.95, 6.59, 17.65], [2.62, 7.86, 18.64], [0.0, 5.24, 18.64], [3.89, 6.19, 19.64], [1.35, 9.52, 19.64], [1.43, 6.84, 20.42], [3.83, 8.86, 20.39], [2.61, 5.2, 21.41], [5.21, 7.82, 21.08], [0.96, 9.03, 22.26], [4.3, 6.55, 22.25], [1.81, 6.53, 23.55], [3.44, 9.2, 23.36], [5.17, 5.38, 23.85], [2.28, 8.18, 24.72], [4.67, 9.1, 25.85], [3.93, 6.19, 25.66], [4.13, 14.42, 6.75], [1.11, 11.78, 6.75], [2.62, 13.1, 7.76], [5.24, 10.48, 7.56], [3.88, 11.42, 8.6], [1.35, 14.78, 8.6], [1.39, 12.19, 9.51], [3.85, 14.02, 9.51], [2.62, 10.48, 10.41], [5.24, 13.1, 10.47], [0.95, 14.47, 11.42], [4.29, 11.72, 11.42], [1.66, 11.75, 12.18], [3.57, 14.45, 12.18], [0.0, 10.48, 13.18], [2.62, 13.1, 13.18], [1.27, 14.05, 14.18], [3.97, 12.14, 14.18], [3.97, 14.76, 14.91], [1.27, 11.43, 14.91], [0.0, 13.1, 15.91], [2.62, 10.48, 15.91], [3.57, 11.83, 16.91], [1.66, 14.37, 16.91], [4.28, 14.37, 17.65], [0.95, 11.83, 17.65], [2.62, 13.1, 18.64], [0.0, 10.48, 18.64], [3.89, 11.43, 19.64], [1.35, 14.76, 19.64], [1.4, 12.1, 20.38], [3.79, 14.05, 20.55], [2.62, 10.47, 21.4], [5.22, 13.01, 21.21], [0.86, 14.38, 22.31], [4.4, 11.64, 22.32], [1.78, 11.68, 23.2], [3.36, 14.33, 23.76], [0.12, 10.3, 23.81], [2.6, 12.82, 24.8], [0.61, 14.27, 25.7], [4.76, 11.79, 25.32], [3.5, 14.14, 41.25], [1.0, 6.28, 41.25], [2.22, 0.8, 40.97], [2.28, 8.66, 40.97], [4.86, 1.22, 40.33], [4.88, 9.08, 40.34], [4.8, 11.87, 40.36], [4.94, 4.01, 40.36], [2.21, 11.23, 39.92], [2.29, 3.37, 39.92], [0.95, 14.18, 39.76], [3.55, 6.32, 39.76], [3.59, 13.6, 38.21], [0.91, 5.74, 38.21], [2.41, 0.82, 38.13], [2.09, 8.68, 38.13], [5.07, 0.17, 37.71], [4.67, 8.03, 37.71], [5.01, 10.82, 37.72], [4.73, 2.97, 37.72], [2.43, 11.25, 37.06], [2.07, 3.4, 37.06], [1.1, 13.72, 36.48], [3.4, 5.86, 36.48], [0.98, 1.3, 35.34], [3.53, 9.15, 35.34], [3.72, 15.38, 35.23], [0.78, 7.52, 35.23], [0.78, 4.58, 34.84], [3.72, 12.44, 34.84], [3.53, 2.95, 34.73], [0.98, 10.8, 34.73], [3.4, 6.21, 33.55], [1.11, 14.07, 33.56], [2.07, 8.67, 33.03], [2.43, 0.82, 33.03], [4.73, 9.12, 32.36], [5.01, 1.26, 32.37], [4.69, 4.06, 32.35], [5.05, 11.92, 32.35], [2.11, 3.39, 31.93], [2.39, 11.25, 31.93], [0.91, 6.34, 31.88], [3.59, 14.2, 31.88], [3.62, 5.75, 30.17], [0.89, 13.59, 30.19], [2.37, 8.67, 30.18], [2.12, 0.81, 30.22], [5.04, 8.05, 29.72], [4.68, 0.17, 29.78], [5.02, 2.95, 29.74], [4.7, 10.83, 29.69], [2.44, 3.39, 29.15], [2.05, 11.23, 29.09], [1.12, 5.86, 28.61], [3.38, 13.73, 28.57], [0.99, 9.12, 27.38], [3.51, 1.3, 27.44], [3.59, 7.55, 27.39], [0.9, 15.45, 27.49], [0.75, 12.43, 27.05], [3.75, 4.5, 27.08], [3.39, 10.79, 26.79], [1.06, 2.86, 26.93]], "relaxed_positions_A": [[4.13, 3.94, 6.75], [1.11, 1.3, 6.75], [2.62, 2.62, 7.76], [5.24, 0.0, 7.56], [3.88, 0.94, 8.6], [1.35, 4.3, 8.6], [1.39, 1.71, 9.51], [3.85, 3.54, 9.51], [2.62, 0.0, 10.41], [5.24, 2.62, 10.47], [0.95, 4.0, 11.42], [4.29, 1.24, 11.42], [1.66, 1.27, 12.18], [3.57, 3.97, 12.18], [0.0, 0.0, 13.18], [2.62, 2.62, 13.18], [1.27, 3.57, 14.18], [3.97, 1.66, 14.18], [3.97, 4.28, 14.91], [1.27, 0.95, 14.91], [0.0, 2.62, 15.91], [2.62, 0.0, 15.91], [3.57, 1.35, 16.91], [1.66, 3.89, 16.91], [4.28, 3.89, 17.65], [0.95, 1.35, 17.65], [2.62, 2.62, 18.64], [0.0, 0.0, 18.64], [3.89, 0.95, 19.64], [1.35, 4.28, 19.64], [1.32, 1.66, 20.41], [3.89, 3.56, 20.41], [2.54, -0.01, 21.43], [5.22, 2.6, 21.44], [0.91, 4.01, 22.38], [4.21, 1.23, 22.39], [1.58, 1.26, 23.15], [3.53, 3.95, 23.17], [5.16, 15.61, 23.9], [2.6, 2.65, 24.47], [5.0, 3.81, 25.39], [5.08, 1.15, 25.8], [4.13, 9.18, 6.75], [1.11, 6.54, 6.75], [2.62, 7.86, 7.76], [5.24, 5.24, 7.56], [3.88, 6.18, 8.6], [1.35, 9.54, 8.6], [1.39, 6.95, 9.51], [3.85, 8.78, 9.51], [2.62, 5.24, 10.41], [5.24, 7.86, 10.47], [0.95, 9.24, 11.42], [4.29, 6.48, 11.42], [1.66, 6.51, 12.18], [3.57, 9.21, 12.18], [0.0, 5.24, 13.18], [2.62, 7.86, 13.18], [1.27, 8.81, 14.18], [3.97, 6.9, 14.18], [3.97, 9.52, 14.91], [1.27, 6.19, 14.91], [0.0, 7.86, 15.91], [2.62, 5.24, 15.91], [3.57, 6.59, 16.91], [1.66, 9.13, 16.91], [4.28, 9.13, 17.65], [0.95, 6.59, 17.65], [2.62, 7.86, 18.64], [0.0, 5.24, 18.64], [3.89, 6.19, 19.64], [1.35, 9.52, 19.64], [1.4, 6.86, 20.37], [3.88, 8.85, 20.34], [2.63, 5.22, 21.43], [5.23, 7.83, 21.19], [1.0, 9.07, 22.26], [4.36, 6.5, 22.24], [1.83, 6.55, 23.34], [3.53, 9.14, 23.22], [5.25, 5.4, 23.91], [2.26, 8.16, 24.61], [4.6, 9.18, 25.78], [3.9, 6.28, 25.56], [4.13, 14.42, 6.75], [1.11, 11.78, 6.75], [2.62, 13.1, 7.76], [5.24, 10.48, 7.56], [3.88, 11.42, 8.6], [1.35, 14.78, 8.6], [1.39, 12.19, 9.51], [3.85, 14.02, 9.51], [2.62, 10.48, 10.41], [5.24, 13.1, 10.47], [0.95, 14.47, 11.42], [4.29, 11.72, 11.42], [1.66, 11.75, 12.18], [3.57, 14.45, 12.18], [0.0, 10.48, 13.18], [2.62, 13.1, 13.18], [1.27, 14.05, 14.18], [3.97, 12.14, 14.18], [3.97, 14.76, 14.91], [1.27, 11.43, 14.91], [0.0, 13.1, 15.91], [2.62, 10.48, 15.91], [3.57, 11.83, 16.91], [1.66, 14.37, 16.91], [4.28, 14.37, 17.65], [0.95, 11.83, 17.65], [2.62, 13.1, 18.64], [0.0, 10.48, 18.64], [3.89, 11.43, 19.64], [1.35, 14.76, 19.64], [1.36, 12.09, 20.32], [3.82, 14.03, 20.49], [2.64, 10.47, 21.41], [5.24, 12.99, 21.3], [0.81, 14.43, 22.28], [4.36, 11.63, 22.31], [1.71, 11.73, 23.08], [3.32, 14.36, 23.59], [0.13, 10.33, 23.82], [2.6, 12.89, 24.82], [0.61, 14.34, 25.62], [4.73, 11.87, 25.24], [3.48, 14.2, 41.21], [0.99, 6.34, 41.21], [2.21, 0.86, 40.94], [2.27, 8.72, 40.94], [4.85, 1.28, 40.3], [4.86, 9.15, 40.3], [4.79, 11.94, 40.32], [4.93, 4.08, 40.32], [2.2, 11.29, 39.88], [2.28, 3.43, 39.88], [0.94, 14.24, 39.72], [3.54, 6.38, 39.73], [3.58, 13.67, 38.18], [0.9, 5.81, 38.17], [2.4, 0.88, 38.09], [2.08, 8.74, 38.09], [5.06, 0.24, 37.67], [4.66, 8.1, 37.67], [5.0, 10.89, 37.68], [4.72, 3.03, 37.68], [2.42, 11.32, 37.02], [2.06, 3.46, 37.02], [1.09, 13.79, 36.44], [3.39, 5.93, 36.44], [0.96, 1.36, 35.3], [3.52, 9.22, 35.3], [3.71, 15.44, 35.19], [0.77, 7.58, 35.19], [0.77, 4.64, 34.8], [3.71, 12.51, 34.8], [3.52, 3.01, 34.69], [0.96, 10.87, 34.69], [3.39, 6.28, 33.52], [1.1, 14.13, 33.52], [2.06, 8.74, 32.99], [2.42, 0.88, 32.99], [4.72, 9.18, 32.33], [5.0, 1.32, 32.33], [4.68, 4.12, 32.31], [5.04, 11.98, 32.31], [2.1, 3.45, 31.89], [2.38, 11.31, 31.89], [0.9, 6.4, 31.84], [3.58, 14.26, 31.84], [3.6, 5.83, 30.15], [0.89, 13.68, 30.18], [2.38, 8.74, 30.14], [2.11, 0.88, 30.17], [5.05, 8.14, 29.7], [4.67, 0.26, 29.74], [5.0, 3.04, 29.71], [4.69, 10.93, 29.67], [2.42, 3.46, 29.13], [2.04, 11.32, 29.07], [1.1, 5.95, 28.54], [3.38, 13.82, 28.53], [0.99, 9.17, 27.3], [3.52, 1.39, 27.35], [3.6, 7.65, 27.34], [0.87, 15.55, 27.42], [0.68, 12.52, 27.02], [3.72, 4.6, 27.04], [3.39, 10.85, 26.78], [1.07, 2.91, 26.89]], "largest_force_eV_per_A": 0.042}, "notes_on_the_results": {"warnings": ["The joined cell has rearranged, moving an atom of F in CaZnF₄ by 2.1 Å, and another search could end elsewhere.", "The crystals have begun to react or mix, and the values include that. These atoms have lost at least half of their shortest bonds to their own crystal, and are bonded to the other: 2 Zn of CaZnF₄ (from F to Zr) and 5 F of CaZnF₄ (from Zn to Zr)."]}, "run_times": ["structure search with the learned potential PET-MAD and D3 (190 atoms): 491 s on 16 vCPUs (AMD EPYC).", "r²SCAN+rVV10 potentials and edges of a bulk crystal in our DFT code (12 atoms): 9 s on 16 vCPUs (AMD EPYC).", "HSE06 band edges of a bulk crystal in our DFT code (12 atoms): 11 s on 16 vCPUs (AMD EPYC).", "r²SCAN+rVV10 relaxation of a slab in our DFT code (190 atoms): 5,865 s on 16 vCPUs (Intel Xeon).", "r²SCAN+rVV10 relaxation of a slab in our DFT code, 7 runs (64 to 190 atoms): 123 to 3,268 s each on 16 vCPUs (AMD EPYC, Intel Xeon).", "r²SCAN+rVV10 single point of a slab in our DFT code, 3 runs (190 atoms): 235 to 274 s each on 60 vCPUs (Intel Xeon).", "r²SCAN+rVV10 single point of a slab in our DFT code, 4 runs (64 to 126 atoms): 120 to 159 s each on 16 vCPUs (AMD EPYC, Intel Xeon)."]}